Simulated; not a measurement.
{"formula": "V3Pd5", "space_group": "Cmmm", "property": "magnetocrystalline anisotropy and orbital moments", "method": {"name": "r²SCAN with spin–orbit coupling, in the projected form, by second variation, summed by tetrahedra, without the spins' canting", "program": "dft", "known_error": "On 20 ferromagnetic metals in our tests, given their measured structures and orders, it had the measured easy direction for 16 and the anisotropy constant within a factor of two for 10, but another order can reverse its sign. r²SCAN has no unique form for spins that can tilt. On 60 random magnets with small cells, in the DFT code but with smearing, older PAW data and coarser k-meshes, the spin–orbit part in its multicollinear form, which we trust less, differed from the projected form's by a median of 21%, and had the other sign for 6."}, "notes": ["The anisotropy is for 0 K, and includes the dipolar energy. We haven't tested the orbital moments against measurements.", "The remaining notes are on the crystal's structure and ground state.", "r²SCAN can give a metal moments that are too large, or that the real one lacks, and can choose the wrong order.", "r²SCAN's large moments on V made several metals' volumes over 5% too large in our tests."], "values": {"anisotropy_constant_MJ_per_m3": 0.34, "anisotropy_energy_meV_per_magnetic_atom": 0.082, "easy_axis": "[−0.54 0 1]", "hard_axis": "b", "direction_is_clear_of_the_k_point_error": true, "orbital_moments_μB": {"spins along [−0.54 0 1]": {"V1": 0.006, "V2": -0.002, "Pd1": -0.009}, "spins along [0.44 0 1]": {"V1": 0.002, "V2": -0.01, "Pd1": 0.014}}}, "structure": {"cell": {"a": 7.874, "b": 7.723, "c": 3.852}, "sites": [["V", "2a", 0, 0, 0], ["V", "4h", 0.2616, 0, 0.5], ["Pd", "2b", 0.5, 0, 0], ["Pd", "4e", 0.25, 0.25, 0], ["Pd", "4j", 0, 0.2357, 0.5]], "relaxed_in": "r²SCAN", "starting_structure": "a guess, made by putting other elements into another crystal's structure, and relaxing or resizing it with learned potentials"}, "ground_state": {"method": "r²SCAN", "program": "dft", "energy_above_hull_meV_per_atom": 51, "magnetic_order": "antiferromagnetic"}, "notes_on_the_results": {"notes": ["In the calculated order, spins are opposed in half of the V1–V2 pairs at 2.82 Å and in all of the V2–V2 pairs at 3.76 Å. An element's sites are numbered as they come in the structure. The real crystal's pattern can be another.", "Spin–orbit coupling is added to the collinear state by second variation. In r²SCAN the spin moments within atomic spheres are V1 ±1.81, V2 ±2.03, Pd1 ±0.03, Pd2 ±0.03 μB.", "The easiest direction is [−0.54 0 1]. Spins along [0.44 0 1] cost 0.082 meV per magnetic atom more, and along b, the hardest, 0.181. The barrier between the first two is K = 0.337 MJ/m³, to within about 0.036 from the k-points and how they are summed. The order has less symmetry than the crystal, and these directions are for one of its domains.", "In meV per magnetic atom, the energy along [0.44 0 1] less that along [−0.54 0 1] is made of +0.060 from spin–orbit coupling in second variation with smearing, −0.018 from removing the smearing and +0.039 from the dipolar fields between the atoms (without a sample's shape). Half the change in each element's spin–orbit energy is V −0.035, Pd +0.093. That splits what two elements cause together equally between them, and would add up to the first part if second order were exact.", "Orbital moments are means over a site's atoms, projected on orthogonalised (Löwdin) atomic orbitals, in second variation, and positive where parallel to the atom's spin.", "The dipolar part is summed over the spin density of the run without spin–orbit coupling. It leaves out each atom's field on itself, taking an atom to be all the points that lie nearest to it. With touching spheres as the atoms, it would be +0.042 meV per magnetic atom, in place of +0.039.", "In its projected form, r²SCAN sees the spin density only along the direction that is being tested, so a tilt of the spins away from that direction has no exchange field. Symmetry lets the spins cant when they lie along some of these directions. The projected form leaves out the energy of that canting, which can exceed the whole anisotropy, and reverse its sign.", "The finest k-mesh has 1,568 points. The directions' energies are summed on it by tetrahedra, which have no smearing but converge more slowly with the k-mesh. The density, the spin and orbital moments and the elements' shares have a Gaussian smearing of 0.1 eV. The PAW data and the cutoff, of 429 eV, are the defaults of the DFT code."]}, "run_times": {"this_property": ["r²SCAN single point (16 atoms, 196 k-points, spin-polarised): 77 s on 8 vCPUs (Intel Xeon).", "NumPy and SciPy, dipolar sum over the spin density: 10 s on 8 vCPUs (Intel Xeon).", "r²SCAN single point with force-theorem magnetic anisotropy, continued from the converged state (16 atoms, 196 k-points, 1,568-point k-mesh for the non-self-consistent bands, spin-polarised): 19 min on 8 vCPUs (Intel Xeon).", "Together these used 2.8 vCPU-hours."]}}